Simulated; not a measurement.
{"property": "nucleation of a metal on a surface: a small cluster, flat against heaped", "metal": "W", "atoms": 2, "substrate": "α-cristobalite SiO₂(101) with 4.9 single silanols per nm²", "series": ["W clusters on α-cristobalite SiO₂(101) with 4.9 single silanols per nm², by the number of atoms", "Clusters of 2 atoms on α-cristobalite SiO₂(101) with 4.9 single silanols per nm², by the metal", "Clusters of 2 W atoms, by the substrate"], "slab": "The slab was cut from the bulk crystal, with two sheets of tetrahedra. Its lowest layers are held at the bulk's places, and their cut bonds are capped with H. Its top was annealed with the learned potential PET-MAD-S 1.6, and r²SCAN+rVV10 then chose among several forms. Its cell has 112 atoms.", "method": "Plane-wave PAW DFT, with a dipole correction, a 2×2 k-mesh and 0.03 eV of Gaussian smearing, from which the energies are extrapolated to none. r²SCAN+rVV10 (cutoff 570 eV) chose the structures. PBEsol (510 eV) and rev-vdW-DF2 (510 eV) relaxed those again wherever they give a value, with no wider search. All are on r²SCAN+rVV10's lattice. HSE06+D3(BJ) (510 eV) gives single points on r²SCAN+rVV10's structures. In the DFT code each final energy had a search for lower electronic states with collinear spins, which doesn't try every magnetic order. There is no spin–orbit, zero-point or thermal term, and no vibrations were calculated. The free atom is in each method's lowest state, which needn't be the real atom's.", "search": "The learned potentials PET-MAD-S v1.6.0 and PET-OMat-S v1.0.0 (with D3) and a third one relaxed 406 random, grown and altered starts, some of them as deep as the lone adatom, and any that split or came within 4.3 Å of its periodic image was dropped. r²SCAN+rVV10 at 450 eV on a 1×1 k-mesh shifted off Γ began to relax 26 of their low structures, and went on with 10, of which 5 had the full settings. A potential also chose some of the relaxations' steps, but every structure here ends on DFT's own forces (at most 0.06 eV/Å, or 0.08 in the other relaxed methods). rev-vdW-DF2's values for the lone adatom are from another structure, which another search had chosen, and which is 0.19 eV lower in that method. The lone adatom was relaxed from a structure that another search had found.", "definitions": "A cluster is heaped if an atom sits on top of others, or stands over 1.2 Å above one and clearly further from the slab, so an upright one counts. Any other is called flat, and can be tilted, puckered or even three-dimensional. Either may be a saddle. One under which a bond of the slab has parted counts apart, as reacted. Reactions, alloying and defects weren't searched for. But for their difference, the energies are of the lower of flat and heaped, and a positive binding is a gain.", "known_errors": "This method missed our own marks against measurements. In r²SCAN+rVV10, dimers' binding on metals had a median error of 47% (0.09 eV; always guessing the measured median gives 34%), too strong in 6 of 14, with the right sign in 10 of 11 changes over 0.1 eV. Lone atoms' binding, nearly all on metals, had a median error of 26% (0.53 eV; always guessing the measured median gives 15%), too strong in 21 of 26, with the right sign in 48 of 62 changes over 0.1 eV. Whether the flat cluster of six is the lower gave the observed wetting in 50 of 59 pairs, and wrongly said 'wets' in 9 and 'does not wet' in 0, while guessing that metals alone are wetted gets 50. No nitride, silica or passivated face was among these. A search of twice the effort from another seed, on 25 random pairs of this sort, ended over 0.1 eV lower for 8 of 129 structures and as much higher for 1 (by at most 1.2 eV, or 11% of that one's binding against free atoms). It found 6 forms that the first hadn't, and missed 3. With a denser mesh (and a metal one layer thicker) or a wider sheet, the binding per atom of 12 clusters of four against free atoms moved by at most 0.09 eV (2%). Heaped less flat moved by at most 0.11 eV (10% of its mean size), but for one case whose new search missed the lowest heap, by 2.0 eV.", "doubts": ["Some of these results are doubtful; see the notes after them."], "energies_eV": {"heaped less flat, for the whole cluster (positive if flat is lower)": {"r²SCAN+rVV10": -0.23, "rev-vdW-DF2": -0.14, "HSE06+D3(BJ)": -0.26}, "binding per atom, against lone adatoms": {"r²SCAN+rVV10": 2.06, "rev-vdW-DF2": 2.6, "HSE06+D3(BJ)": 1.96}, "binding of the last atom, against a lone adatom": {"r²SCAN+rVV10": 4.11, "rev-vdW-DF2": 5.21, "HSE06+D3(BJ)": 3.93}, "energy per atom over the bulk metal": {"r²SCAN+rVV10": 5.81, "rev-vdW-DF2": 5.53}, "binding per atom, against free atoms": {"r²SCAN+rVV10": 2.54, "rev-vdW-DF2": 3.2, "HSE06+D3(BJ)": 2.41}}, "agreement_on_the_sign": {"heaped less flat, for the whole cluster (positive if flat is lower)": "all 3 methods agree", "binding per atom, against lone adatoms": "all 3 methods agree"}, "changes_of_form": ["In PBEsol the heaped cluster reacted with the surface."], "reacted_over_the_lowest_intact_in_r²SCAN+rVV10_eV": -2.14, "structures_in_r²SCAN+rVV10": {"surface_cell_ang": [[12.86, 0.0], [-2.05, 12.69]], "flat": {"shape": "a line", "raised_atoms": 0, "distances_between_neighbours_ang": [2.1], "each_atom's_nearest_in_the_slab_ang": ["O 2.38", "O 2.33, H 2.49"], "heights_over_the_clean_slab's_highest_atom_but_H_ang": [1.37, 1.74], "largest_move_of_a_slab_atom_but_H_ang": 0.4, "bader_charge_e": 0.15, "atoms'_Hirshfeld_moments_muB": [-2.1, 2.0], "moment_of_the_cell_muB": 0.0, "highest_filled_and_lowest_empty_level_on_the_mesh_from_the_vacuum_eV": [-3.64, -2.38], "binding_within_the_cluster_lifted_off_and_frozen_eV": 3.79, "binding_of_that_frozen_cluster_to_the_slab_eV": 1.06, "distance_to_its_periodic_image_ang": 10.8, "atoms_from_its_middle_ang": ["W -0.23 1.01 -0.18", "W 0.23 -1.01 0.18"], "nearest_slab_atoms_ang": ["O 1.46 -1.95 -1.55", "O -2.20 1.52 -1.42", "H -1.65 -1.59 -1.34", "H -2.74 0.73 -1.32", "H 1.46 -2.92 -1.65"]}, "heaped": {"shape": "a line", "raised_atoms": 1, "distances_between_neighbours_ang": [2.11], "each_atom's_nearest_in_the_slab_ang": ["H 2.56", "H 2.36, O 2.39, O 2.43"], "heights_over_the_clean_slab's_highest_atom_but_H_ang": [2.39, 0.59], "largest_move_of_a_slab_atom_but_H_ang": 0.29, "bader_charge_e": 0.21, "atoms'_Hirshfeld_moments_muB": [2.3, -2.0], "moment_of_the_cell_muB": 0.0, "highest_filled_and_lowest_empty_level_on_the_mesh_from_the_vacuum_eV": [-3.75, -1.97], "binding_within_the_cluster_lifted_off_and_frozen_eV": 3.79, "binding_of_that_frozen_cluster_to_the_slab_eV": 1.3, "distance_to_its_periodic_image_ang": 11.9, "atoms_from_its_middle_ang": ["W -0.55 0.00 0.90", "W 0.55 0.00 -0.90"], "nearest_slab_atoms_ang": ["H -1.34 1.40 -1.09", "O 2.17 -1.55 -1.75", "O 1.90 1.94 -1.46", "H 1.78 2.44 -0.64", "O -0.97 -0.29 -3.28", "H 3.09 -1.47 -1.43", "O -1.80 1.90 -1.88"]}, "reacted": {"shape": "a line", "distances_between_neighbours_ang": [2.14], "each_atom's_nearest_in_the_slab_ang": ["O 1.96, O 2.21", "H 1.74, O 2.27"], "heights_over_the_clean_slab's_highest_atom_but_H_ang": [0.56, 1.46], "slab_bonds_parted": {"H–O": 1}, "largest_move_of_a_slab_atom_but_H_ang": 0.48, "bader_charge_e": 1.18, "atoms'_Hirshfeld_moments_muB": [-0.2, 0.2], "moment_of_the_cell_muB": 0.0, "highest_filled_and_lowest_empty_level_on_the_mesh_from_the_vacuum_eV": [-3.75, -2.23], "distance_to_its_periodic_image_ang": 11.0, "atoms_from_its_middle_ang": ["W -0.97 0.00 -0.45", "W 0.97 0.00 0.45"], "nearest_slab_atoms_ang": ["H 0.46 1.45 1.27", "O -1.24 -1.78 -1.23", "O -1.18 2.17 -0.79", "O 2.44 -1.08 -0.91", "H -0.42 2.31 -0.18", "H 2.38 -2.05 -0.86", "Si -1.13 -2.26 -2.74", "O -0.77 1.48 -3.38", "Si -0.95 2.71 -2.35"]}}, "states_in_HSE06+D3(BJ)": {"flat": {"moment_of_the_cell_muB": 0.0, "highest_filled_and_lowest_empty_level_on_the_mesh_from_the_vacuum_eV": [-3.96, -2.22]}, "heaped": {"moment_of_the_cell_muB": 0.0, "highest_filled_and_lowest_empty_level_on_the_mesh_from_the_vacuum_eV": [-4.22, -1.77]}, "clean slab": {"band_edges_from_the_vacuum_on_a_2x2_mesh_through_Gamma_eV": [-9.17, -1.4]}, "D3's_part_of_heaped_less_flat_which_can_jump_with_coordination_eV": -0.03}, "lone_adatom": {"binding_against_the_free_atom_eV": {"r²SCAN+rVV10": 0.49, "rev-vdW-DF2": 0.6, "HSE06+D3(BJ)": 0.45}, "in_r²SCAN+rVV10": {"each_atom's_nearest_in_the_slab_ang": ["O 2.43, H 2.44, O 2.74"], "heights_over_the_clean_slab's_highest_atom_but_H_ang": [0.82], "largest_move_of_a_slab_atom_but_H_ang": 0.34, "bader_charge_e": 0.17, "atoms'_Hirshfeld_moments_muB": [5.3], "moment_of_the_cell_muB": 6.0, "highest_filled_and_lowest_empty_level_on_the_mesh_from_the_vacuum_eV": [-3.68, -2.03]}}, "free_atom's_unpaired_electrons": {"r²SCAN+rVV10": 6.0, "PBEsol": 6.0, "rev-vdW-DF2": 6.0, "HSE06+D3(BJ)": 6.0}, "bulk_metal_cohesive_energy_eV": {"r²SCAN+rVV10": 8.35, "PBEsol": 9.14, "rev-vdW-DF2": 8.73}, "clean_slab_in_r²SCAN+rVV10": {"band_edges_from_the_vacuum_on_a_2x2_mesh_through_Gamma_eV": [-8.31, -1.59]}, "notes_on_the_results": {"doubts": ["Under the flat cluster, a slab atom over 4.5 Å away moved by 1.4 Å, so its energy may include a change of the surface itself.", "With 1 and 2 W a reacted structure lies lower in r²SCAN+rVV10, so the intact ones that the energies use are only metastable.", "The program questioned the state or energy of the lone adatom in HSE06+D3(BJ) (dispersion_reference_change)."]}, "run_times": ["relaxations with a learned potential, and not DFT, 6 runs (113 to 114 atoms): 1 to 27 s each on one shared H100.", "search for a cluster's structures on the learned potential PET-MAD-S v1.6.0, 2 runs (113 to 114 atoms): 422 to 1,086 s each on 8 vCPUs (AMD EPYC).", "search for a cluster's structures on the learned potential PET-OMat-S v1.0.0, 2 runs (113 to 114 atoms): 767 to 1,205 s each on 8 vCPUs (AMD EPYC).", "r²SCAN+rVV10 points of a first look at a cluster, in the DFT code, 16 runs (113 to 114 atoms): 117 to 239 s each on 8 vCPUs (AMD EPYC).", "r²SCAN+rVV10 points of a first look at a cluster (first steps chosen on PET-MAD-S v1.6.0, corrected to them), in the DFT code, 9 runs (113 to 114 atoms): 187 to 318 s each on 8 vCPUs (AMD EPYC).", "r²SCAN+rVV10 points of a first look at a cluster (first steps chosen on PET-OMat-S v1.0.0, corrected to them), in the DFT code, 3 runs (113 to 114 atoms): 156 to 410 s each on 8 vCPUs (AMD EPYC).", "r²SCAN+rVV10 points that relax a cluster, in the DFT code, 11 runs (113 to 114 atoms): 108 to 820 s each on 8 vCPUs (AMD EPYC, Intel Xeon).", "r²SCAN+rVV10 points that relax a cluster (first steps chosen on PET-MAD-S v1.6.0, corrected to them), in the DFT code, 3 runs (113 to 114 atoms): 94 to 141 s each on 8 vCPUs (AMD EPYC).", "r²SCAN+rVV10 points that relax a cluster, with the search for lower states, in the DFT code, 5 runs (113 to 114 atoms): 161 to 287 s each on 16 vCPUs (AMD EPYC).", "r²SCAN+rVV10 points that relax a cluster, with the search for lower states (first steps chosen on PET-MAD-S v1.6.0, corrected to them), in the DFT code, 3 runs (113 to 114 atoms): 464 to 1,192 s each on 16 vCPUs (AMD EPYC).", "search for a cluster's structures at the lone adatom's depth, on the learned potential PET-MAD-S v1.6.0 (114 atoms): 266 s on 16 vCPUs (AMD EPYC).", "search for a cluster's structures at the lone adatom's depth, on the learned potential PET-OMat-S v1.0.0 (114 atoms): 341 s on 16 vCPUs (AMD EPYC).", "r²SCAN+rVV10 points of a first look at a cluster (first steps chosen on PET-MAD-S v1.6.0, corrected to them), in the DFT code, 4 runs (114 atoms): 31 to 60 s each on one H100.", "r²SCAN+rVV10 points of a first look at a cluster (first steps chosen on PET-OMat-S v1.0.0, corrected to them), in the DFT code, 4 runs (114 atoms): 21 to 41 s each on one H100.", "r²SCAN+rVV10 points that relax a cluster (first steps chosen on PET-MAD-S v1.6.0, corrected to them), in the DFT code (114 atoms): 47 s on one H100.", "PBEsol points that relax a cluster, with the search for lower states, in the DFT code, 4 runs (113 to 114 atoms): 147 to 638 s each on 16 vCPUs (AMD EPYC).", "rev-vdW-DF2 points that relax a cluster, with the search for lower states, in the DFT code, 3 runs (113 to 114 atoms): 115 to 317 s each on 16 vCPUs (AMD EPYC).", "HSE06+D3(BJ) single point of a cluster on its slab, with the search for lower states, in the DFT code, 3 runs (113 to 114 atoms): 50 to 67 s each on one H200.", "r²SCAN+rVV10 single points of a cluster lifted off its slab, with the search for lower states, in the DFT code, 2 runs (2 atoms): 111 to 137 s each on 8 vCPUs (AMD EPYC).", "r²SCAN+rVV10 relaxation of a clean slab (112 atoms): 195 s on 16 vCPUs (AMD EPYC).", "test of whether clusters break a slab's bonds, on the learned potential PET-MAD-S v1.6.0 (116 atoms): 510 s on 4 vCPUs (AMD EPYC).", "test of whether clusters break a slab's bonds, on the learned potential PET-OMat-S v1.0.0 (116 atoms): 418 s on 4 vCPUs (AMD EPYC).", "drawing of a cluster's random starts, 14 runs (113 to 118 atoms): 1 to 3 s each on 4 vCPUs (AMD EPYC).", "PBEsol relaxation of a clean slab, 2 runs (112 atoms): 44 to 84 s each on 16 vCPUs (AMD EPYC).", "rev-vdW-DF2 relaxation of a clean slab, 2 runs (112 atoms): 49 to 113 s each on 16 vCPUs (AMD EPYC).", "r²SCAN+rVV10 points that relax a cluster, with the search for lower states, in the DFT code (113 atoms): 36 s on one H100.", "PBEsol points that relax a cluster, with the search for lower states, in the DFT code (113 atoms): 33 s on one H100.", "rev-vdW-DF2 points that relax a cluster, with the search for lower states, in the DFT code (113 atoms): 35 s on one H100.", "HSE06+D3(BJ) single point of a cluster on its slab, with the search for lower states, in the DFT code (113 atoms): 58 s on one H100.", "r²SCAN+rVV10 single point of a clean slab, with the search for lower states, in the DFT code (112 atoms): 94 s on 16 vCPUs (AMD EPYC).", "r²SCAN+rVV10 states of a free atom in the DFT code (1 atoms): 43 s on 8 vCPUs (AMD EPYC).", "r²SCAN+rVV10 relaxation of a bulk metal in the DFT code (1 atoms): 11 s on 8 vCPUs (AMD EPYC).", "r²SCAN+rVV10 single point of a clean slab, for its band edges, in the DFT code (112 atoms): 8 s on one H200.", "PBEsol single point of a clean slab, with the search for lower states, in the DFT code (112 atoms): 57 s on 16 vCPUs (AMD EPYC).", "PBEsol states of a free atom in the DFT code (1 atoms): 14 s on 8 vCPUs (AMD EPYC).", "PBEsol relaxation of a bulk metal in the DFT code (1 atoms): 8 s on 8 vCPUs (AMD EPYC).", "rev-vdW-DF2 single point of a clean slab, with the search for lower states, in the DFT code (112 atoms): 94 s on 16 vCPUs (AMD EPYC).", "rev-vdW-DF2 states of a free atom in the DFT code (1 atoms): 27 s on 8 vCPUs (AMD EPYC).", "rev-vdW-DF2 relaxation of a bulk metal in the DFT code (1 atoms): 9 s on 8 vCPUs (AMD EPYC).", "HSE06+D3(BJ) single point of a clean slab, with the search for lower states, in the DFT code (112 atoms): 38 s on one H200.", "HSE06+D3(BJ) states of a free atom in the DFT code (1 atoms): 36 s on 8 vCPUs (AMD EPYC).", "HSE06+D3(BJ) single point of a clean slab, for its band edges, in the DFT code (112 atoms): 12 s on one H200."]}